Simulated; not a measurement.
{"material": "Pm-3m ScAl₃(110) on Cmcm NaAlF₄(010)", "family": "metals on semiconductors and insulators", "design": {"substrate": "NaAlF4", "film": "ScAl3", "fit": 1}, "method": "One abrupt interface between two stoichiometric slabs in vacuum, at 0 K, with the film strained to the substrate. Indices are on the axes of each space group's standard setting. Each crystal was relaxed beforehand in r²SCAN+rVV10 in VASP. The learned potential PET-MAD ranked its faces and endings, and with D3 chose the arrangement, and but for magnetic metals and some other magnets set the film's thinning and inner displacements and each slab's far face, which DFT holds as they are. r²SCAN+rVV10 in our DFT code (PAW, 480 eV, dipole correction) relaxed up to 6 Å on each side of the interface, and the same atoms of each slab alone, for up to three pairs of endings. The values are those of the pair with the highest work of separation less the cost of its two cuts, which is the potential's less what the bare slabs gain in DFT. Band edges are those of the unstrained bulk crystals in HSE06, plus any spin–orbit shift from r²SCAN in VASP, lined up by the atoms' potentials in each slab's middle, and followed to the interface along any field there.", "check_against_measurements": {"summary": "The barriers were compared with published measurements on 249 pairs, whatever face was measured and with a pair's two barriers related by its measured gap, and were 0.45 eV off for electrons and 0.53 for holes (root mean square), with the largest misses on wide gaps. Their differences between two substrates under one metal beat predicting none, though for electrons only narrowly without the gaps of over 5 eV, but those between two metals on one substrate didn't: they were 0.44 eV off against 0.38, though 70% of those measured at 0.2 eV or more had the right sign. The works were compared with those of 62 pairs, mostly from liquid drops on ceramics or glass and then raised by 28% (the median by which the solid metals' calculated surface energies exceed their liquids' measured surface tensions), and were 0.76 J/m² too high on average, most of all on nitrides, SiC and diamond, and their differences were worse than predicting none (1.04 against 0.54 J/m²). The dipole is unchecked. Where two metals' barriers were calculated to differ by 0.65 eV or more, the measured difference was typically a third of that, so a ranking of metals is the calculation's, and may not hold in real contacts. The 25 electron barriers that were calculated at 0.6 eV or less, with 1.5 eV or more for holes, were 0.5 eV too low on average. About a fifth of the library was added after this comparison: most of its magnets, ordered alloys and semimetals, every crystal of over 24 atoms, and those with Pr, Nd or a noble gas. Eleven electron barriers with those metals, seven of them Cr's, were then 0.77 eV off, or 0.43 without Cr on BN, which was 2.2 eV too low. Three more were stopped unfinished.", "properties": {"electron barrier": {"bar": "missed, with an error in a change of substrate of 0.63 eV, against a bar of 0.40 and 1.31 for predicting no change", "least_change_taken_as_resolved": "0.65 eV"}, "hole barrier": {"bar": "missed, with an error in a change of substrate of 0.80 eV, against a bar of 0.40 and 1.71 for predicting no change", "least_change_taken_as_resolved": "0.8 eV"}}, "failed": {"a barrier's change between two metals on one substrate": "an error of 0.44 eV, against a bar of 0.40 and 0.38 for predicting no change", "work of separation": "an error in a change of 1.04 J/m², against a bar of 0.45 and 0.54 for predicting no change"}}, "known_limit": "Against measurements of liquid metals on crystals with a gap, this method's works of separation did worse than predicting no change. They are those of ideal, clean faces, and can be many times the measured ones, above all on diamond, SiC and nitrides. Our DFT code often warns that a k-mesh, which is shifted off Γ, lacks the crystal's symmetry. For 107 bulk crystals with that warning, the HSE06 gaps were within 0.1 eV of VASP's. Its effect on the slabs is untested.", "warnings": ["Nothing tests how far the two crystals would react in time, or whether this interface could be grown. Other faces, endings or oxygen contents can give very different values."], "substrate": {"formula": "NaAlF4", "space_group": "Cmcm", "lattice_lengths_A": [3.606, 14.765, 5.215], "face": "(010)", "cells_in_the_ending": 1, "outer_planes_before_relaxing": "Na, F₂ at 0.4 Å, AlF at 1.6 Å, F₂ at 2.9 Å", "on_the_relaxed_bare_face": "each element's outermost atom lies at a depth of 0.0 Å for Na, 0.0 Å for F and 1.2 Å for Al", "hse06_gap_eV": 9.29, "r2scan_rvv10_gap_without_spin_orbit_coupling_eV": 7.71, "spin_orbit_coupling_included": false, "bare_ionisation_energy_eV": 9.63, "bare_electron_affinity_eV": 0.33}, "film": {"formula": "ScAl3", "space_group": "Pm-3m", "lattice_lengths_A": [4.079, 4.079, 4.079], "face": "(110)", "cells_in_the_ending": 1, "outer_planes_before_relaxing": "ScAl, Al₂ at 1.4 Å, ScAl at 2.9 Å", "on_the_relaxed_bare_face": "each element's outermost atom lies at a depth of 0.0 Å for Sc and 0.0 Å for Al", "note": "The lattice lengths are the unstrained crystal's, and the bare levels the strained film's.", "bare_work_function_eV": 3.69}, "fit": "3 cells of ScAl₃(110) on 4 of NaAlF₄(010), with [1-11] along [100], in 75.2 Å² and 192 atoms; the film is strained by +4.4% and +2.1% in the plane and −1.2% along its normal", "values": {"electron_barrier_eV": 1.75, "hole_barrier_eV": 7.55, "work_of_separation_J_per_m2": 0.41, "shortest_distance_across_A": 2.31, "interface_dipole_eV": 1.61}, "standard_errors": {}, "definitions": {"electron_barrier_eV": "The substrate's conduction edge less the Fermi level.", "hole_barrier_eV": "The Fermi level less the substrate's valence edge.", "work_of_separation_J_per_m2": "The energy to part the interface into two relaxed slabs, with the film still strained.", "shortest_distance_across_A": "The shortest distance between an atom of the substrate and one of the film.", "interface_dipole_eV": "How far joining raises the film's levels against the substrate's, from where a common vacuum level puts them."}, "search": ["the learned potential PET-MAD, with D3's dispersion, relaxed 32 placings of 2 pairs of endings, and has a work of separation of 0.61 J/m² for this one", "NaAlF₄ ends, before relaxing and in one cell of its face, in Na, F₂ at 0.4 Å, AlF at 1.6 Å, F₂ at 2.9 Å", "ScAl₃ ends, before relaxing and in one cell of its face, in ScAl, Al₂ at 1.4 Å, ScAl at 2.9 Å"], "other_endings": ["in the same DFT with ScAl₃ ending in Al₂, ScAl at 1.4 Å, Al₂ at 2.9 Å, which ranks 0.16 J/m² behind: electron barrier 3.15 eV, hole barrier 6.15 eV, dipole +0.61 eV and work of separation 0.24 J/m², with a bare work function of 4.09 eV for ScAl₃ and Al–F nearest across (its joined cell's furthest atom, of Na, moved 0.60 Å)"], "bonding": "shortest distance across 2.31 Å (Sc–F, the film's atom first); contacts within 1.17 times their covalent radii and 0.7 Å of both atoms' shortest: Sc–F 2.7 per nm² at 2.31–2.34 Å, Al–Na 5.3 per nm² at 3.12–3.34 Å", "structure": {"cell_A": [[7.213, 0.0, 0.0], [0.0, 10.43, 0.0], [0.0, 0.0, 46.08]], "symbols": "Na F F Al F F F F Al F F Na Na F F Al F F F F Al F F Na Na F F Al F F F F Al F F Na Na F F Al F F F F Al F F Na Na F F Al F F F F Al F F Na Na F F Al F F F F Al F F Na Na F F Al F F F F Al F F Na Na F F Al F F F F Al F F Na Na F F Al F F F F Al F F Na Na F F Al F F F F Al F F Na Na F F Al F F F F Al F F Na Na F F Al F F F F Al F F Na Al Al Sc Al Al Al Sc Al Al Al Sc Al Al Al Sc Al Al Al Sc Al Al Al Sc Al Al Al Sc Al Al Al Sc Al Al Al Sc Al Al Al Sc Al Al Al Sc Al Al Al Sc Al", "substrate_atoms": 144, "positions_from_the_learned_potential_A": [[1.8, 3.92, 7.02], [7.21, 0.04, 7.03], [7.21, 2.58, 7.04], [3.61, 1.3, 8.24], [1.8, 1.3, 8.34], [7.21, 2.6, 9.55], [7.21, 10.43, 9.54], [1.8, 3.91, 10.75], [0.0, 3.91, 10.82], [0.0, 5.16, 12.08], [0.0, 2.67, 12.08], [1.8, 1.3, 12.43], [0.0, 3.91, 14.05], [1.8, 0.06, 14.4], [1.8, 2.55, 14.4], [1.8, 1.3, 15.66], [0.0, 1.3, 15.73], [1.8, 2.61, 16.93], [1.8, 0.0, 16.93], [0.0, 3.91, 18.13], [1.8, 3.91, 18.2], [1.8, 5.16, 19.46], [1.8, 2.67, 19.46], [0.0, 1.3, 19.82], [1.8, 3.91, 21.43], [0.0, 0.06, 21.78], [0.0, 2.55, 21.78], [3.59, 1.29, 23.03], [1.8, 1.49, 23.16], [6.93, 2.62, 24.28], [0.21, 0.07, 24.39], [1.8, 3.94, 24.9], [0.09, 3.89, 25.5], [3.3, 5.29, 26.69], [3.06, 2.88, 26.86], [1.92, 1.0, 26.96], [1.8, 9.13, 7.02], [7.21, 5.25, 7.03], [7.21, 7.8, 7.04], [3.61, 6.52, 8.24], [1.8, 6.52, 8.34], [7.21, 7.82, 9.55], [7.21, 5.21, 9.54], [1.8, 9.13, 10.75], [0.0, 9.13, 10.82], [0.0, 10.37, 12.08], [0.0, 7.88, 12.08], [1.8, 6.52, 12.43], [0.0, 9.13, 14.05], [1.8, 5.27, 14.4], [1.8, 7.76, 14.4], [1.8, 6.52, 15.66], [0.0, 6.52, 15.73], [1.8, 7.82, 16.93], [1.8, 5.21, 16.93], [0.0, 9.13, 18.13], [1.8, 9.13, 18.2], [1.8, 10.37, 19.46], [1.8, 7.88, 19.46], [0.0, 6.52, 19.82], [1.8, 9.13, 21.43], [0.0, 5.27, 21.78], [0.0, 7.76, 21.78], [3.61, 6.51, 23.02], [1.81, 6.34, 23.17], [0.21, 7.85, 24.28], [6.93, 5.24, 24.31], [1.82, 9.09, 25.85], [7.19, 9.13, 25.56], [3.86, 0.04, 26.63], [4.01, 7.91, 26.88], [1.71, 6.87, 27.1], [5.41, 3.92, 7.02], [3.6, 0.04, 7.03], [3.61, 2.58, 7.04], [7.21, 1.3, 8.24], [5.41, 1.3, 8.34], [3.6, 2.6, 9.55], [3.61, 10.43, 9.54], [5.41, 3.91, 10.75], [3.61, 3.91, 10.82], [3.61, 5.16, 12.08], [3.61, 2.67, 12.08], [5.41, 1.3, 12.43], [3.61, 3.91, 14.05], [5.41, 0.06, 14.4], [5.41, 2.55, 14.4], [5.41, 1.3, 15.66], [3.61, 1.3, 15.73], [5.41, 2.61, 16.93], [5.41, 0.0, 16.93], [3.61, 3.91, 18.13], [5.41, 3.91, 18.2], [5.41, 5.16, 19.46], [5.41, 2.67, 19.46], [3.61, 1.3, 19.82], [5.41, 3.91, 21.43], [3.61, 0.06, 21.78], [3.61, 2.55, 21.78], [7.21, 1.3, 23.02], [5.4, 1.1, 23.16], [3.81, 2.5, 24.44], [3.37, 10.33, 24.23], [5.38, 3.9, 25.87], [3.5, 3.96, 25.54], [0.39, 5.14, 26.67], [0.33, 2.61, 26.67], [5.41, 1.58, 26.31], [5.41, 9.13, 7.02], [3.6, 5.25, 7.03], [3.61, 7.8, 7.04], [7.21, 6.52, 8.24], [5.41, 6.52, 8.34], [3.6, 7.82, 9.55], [3.61, 5.21, 9.54], [5.41, 9.13, 10.75], [3.61, 9.13, 10.82], [3.61, 10.37, 12.08], [3.61, 7.88, 12.08], [5.41, 6.52, 12.43], [3.61, 9.13, 14.05], [5.41, 5.27, 14.4], [5.41, 7.76, 14.4], [5.41, 6.52, 15.66], [3.61, 6.52, 15.73], [5.41, 7.82, 16.93], [5.41, 5.21, 16.93], [3.61, 9.13, 18.13], [5.41, 9.13, 18.2], [5.41, 10.37, 19.46], [5.41, 7.88, 19.46], [3.61, 6.52, 19.82], [5.41, 9.13, 21.43], [3.61, 5.27, 21.78], [3.61, 7.76, 21.78], [0.01, 6.52, 23.02], [5.41, 6.73, 23.13], [3.46, 7.72, 24.41], [3.9, 5.18, 24.27], [5.43, 9.15, 25.1], [3.67, 9.13, 25.55], [6.95, 10.38, 26.88], [6.94, 7.85, 26.71], [5.49, 6.28, 26.11], [1.98, 1.3, 39.06], [4.51, 9.9, 39.05], [2.04, 9.08, 37.71], [6.85, 0.39, 37.96], [4.45, 9.95, 36.3], [2.04, 1.26, 36.31], [6.85, 0.39, 34.9], [2.04, 9.08, 34.87], [2.02, 1.28, 33.41], [4.46, 9.94, 33.44], [2.03, 9.08, 32.11], [6.86, 0.4, 32.02], [4.42, 9.96, 30.58], [2.04, 1.29, 30.46], [6.8, 0.29, 29.12], [2.01, 9.13, 29.37], [4.39, 4.78, 39.06], [6.92, 2.95, 39.05], [4.45, 2.13, 37.71], [2.04, 3.86, 37.96], [6.85, 3.0, 36.3], [4.44, 4.73, 36.31], [2.04, 3.86, 34.9], [4.45, 2.12, 34.87], [4.42, 4.75, 33.42], [6.88, 2.99, 33.42], [4.45, 2.13, 32.09], [2.04, 3.87, 31.94], [6.9, 3.01, 30.5], [4.42, 4.73, 30.51], [2.12, 3.86, 28.93], [4.58, 2.11, 29.34], [6.79, 8.26, 39.06], [2.11, 6.43, 39.05], [6.85, 5.6, 37.71], [4.45, 7.34, 37.96], [2.04, 6.47, 36.3], [6.85, 8.21, 36.31], [4.45, 7.34, 34.9], [6.85, 5.6, 34.87], [6.83, 8.22, 33.43], [2.06, 6.45, 33.42], [6.85, 5.6, 32.09], [4.43, 7.34, 32.0], [2.01, 6.46, 30.45], [6.85, 8.19, 30.57], [4.42, 7.46, 29.1], [6.72, 5.61, 29.33]], "relaxed_positions_A": [[1.8, 3.92, 7.02], [7.21, 0.04, 7.03], [7.21, 2.58, 7.04], [3.61, 1.3, 8.24], [1.8, 1.3, 8.34], [7.21, 2.6, 9.55], [7.21, 10.43, 9.54], [1.8, 3.91, 10.75], [0.0, 3.91, 10.82], [0.0, 5.16, 12.08], [0.0, 2.67, 12.08], [1.8, 1.3, 12.43], [0.0, 3.91, 14.05], [1.8, 0.06, 14.4], [1.8, 2.55, 14.4], [1.8, 1.3, 15.66], [0.0, 1.3, 15.73], [1.8, 2.61, 16.93], [1.8, 0.0, 16.93], [0.0, 3.91, 18.13], [1.8, 3.91, 18.2], [1.8, 5.16, 19.46], [1.8, 2.67, 19.46], [0.0, 1.3, 19.82], [1.8, 3.91, 21.43], [0.0, 0.06, 21.78], [0.0, 2.55, 21.78], [3.59, 1.28, 23.06], [1.79, 1.47, 23.13], [6.92, 2.67, 24.21], [0.18, 0.1, 24.43], [1.8, 3.93, 24.88], [0.1, 3.88, 25.49], [3.33, 5.36, 26.57], [3.08, 2.92, 26.86], [1.94, 1.02, 27.11], [1.8, 9.13, 7.02], [7.21, 5.25, 7.03], [7.21, 7.8, 7.04], [3.61, 6.52, 8.24], [1.8, 6.52, 8.34], [7.21, 7.82, 9.55], [7.21, 5.21, 9.54], [1.8, 9.13, 10.75], [0.0, 9.13, 10.82], [0.0, 10.37, 12.08], [0.0, 7.88, 12.08], [1.8, 6.52, 12.43], [0.0, 9.13, 14.05], [1.8, 5.27, 14.4], [1.8, 7.76, 14.4], [1.8, 6.52, 15.66], [0.0, 6.52, 15.73], [1.8, 7.82, 16.93], [1.8, 5.21, 16.93], [0.0, 9.13, 18.13], [1.8, 9.13, 18.2], [1.8, 10.37, 19.46], [1.8, 7.88, 19.46], [0.0, 6.52, 19.82], [1.8, 9.13, 21.43], [0.0, 5.27, 21.78], [0.0, 7.76, 21.78], [3.62, 6.51, 23.04], [1.82, 6.36, 23.15], [0.22, 7.91, 24.24], [6.95, 5.28, 24.33], [1.83, 9.1, 25.86], [7.19, 9.13, 25.59], [3.85, 0.07, 26.62], [4.01, 7.94, 26.95], [1.7, 6.84, 27.19], [5.41, 3.92, 7.02], [3.6, 0.04, 7.03], [3.61, 2.58, 7.04], [7.21, 1.3, 8.24], [5.41, 1.3, 8.34], [3.6, 2.6, 9.55], [3.61, 10.43, 9.54], [5.41, 3.91, 10.75], [3.61, 3.91, 10.82], [3.61, 5.16, 12.08], [3.61, 2.67, 12.08], [5.41, 1.3, 12.43], [3.61, 3.91, 14.05], [5.41, 0.06, 14.4], [5.41, 2.55, 14.4], [5.41, 1.3, 15.66], [3.61, 1.3, 15.73], [5.41, 2.61, 16.93], [5.41, 0.0, 16.93], [3.61, 3.91, 18.13], [5.41, 3.91, 18.2], [5.41, 5.16, 19.46], [5.41, 2.67, 19.46], [3.61, 1.3, 19.82], [5.41, 3.91, 21.43], [3.61, 0.06, 21.78], [3.61, 2.55, 21.78], [7.2, 1.31, 23.04], [5.4, 1.11, 23.12], [3.8, 2.48, 24.43], [3.38, 10.3, 24.21], [5.39, 3.89, 25.85], [3.5, 3.97, 25.52], [0.4, 5.08, 26.69], [0.31, 2.54, 26.59], [5.39, 1.64, 26.53], [5.41, 9.13, 7.02], [3.6, 5.25, 7.03], [3.61, 7.8, 7.04], [7.21, 6.52, 8.24], [5.41, 6.52, 8.34], [3.6, 7.82, 9.55], [3.61, 5.21, 9.54], [5.41, 9.13, 10.75], [3.61, 9.13, 10.82], [3.61, 10.37, 12.08], [3.61, 7.88, 12.08], [5.41, 6.52, 12.43], [3.61, 9.13, 14.05], [5.41, 5.27, 14.4], [5.41, 7.76, 14.4], [5.41, 6.52, 15.66], [3.61, 6.52, 15.73], [5.41, 7.82, 16.93], [5.41, 5.21, 16.93], [3.61, 9.13, 18.13], [5.41, 9.13, 18.2], [5.41, 10.37, 19.46], [5.41, 7.88, 19.46], [3.61, 6.52, 19.82], [5.41, 9.13, 21.43], [3.61, 5.27, 21.78], [3.61, 7.76, 21.78], [0.01, 6.54, 23.04], [5.42, 6.73, 23.1], [3.48, 7.71, 24.44], [3.91, 5.13, 24.2], [5.44, 9.16, 25.15], [3.68, 9.12, 25.6], [6.96, 10.34, 26.95], [6.98, 7.8, 26.66], [5.52, 6.17, 26.47], [1.94, 1.31, 39.24], [4.47, 9.91, 39.24], [2.0, 9.08, 37.89], [6.81, 0.39, 38.14], [4.4, 9.95, 36.49], [2.0, 1.26, 36.49], [6.81, 0.39, 35.08], [2.0, 9.08, 35.05], [1.97, 1.28, 33.58], [4.42, 9.94, 33.6], [1.99, 9.08, 32.28], [6.8, 0.39, 32.17], [4.4, 9.96, 30.74], [1.98, 1.25, 30.65], [6.77, 0.26, 29.23], [1.97, 9.11, 29.49], [4.35, 4.78, 39.24], [6.87, 2.95, 39.24], [4.4, 2.13, 37.89], [2.0, 3.87, 38.14], [6.81, 3.0, 36.49], [4.4, 4.74, 36.49], [2.0, 3.87, 35.08], [4.4, 2.13, 35.05], [4.38, 4.75, 33.58], [6.84, 2.98, 33.58], [4.4, 2.13, 32.26], [2.0, 3.87, 32.14], [6.85, 3.0, 30.66], [4.39, 4.74, 30.67], [2.06, 3.85, 29.19], [4.51, 2.09, 29.48], [6.75, 8.26, 39.24], [2.07, 6.43, 39.24], [6.81, 5.6, 37.89], [4.4, 7.34, 38.14], [2.0, 6.48, 36.49], [6.8, 8.21, 36.49], [4.4, 7.34, 35.08], [6.81, 5.6, 35.05], [6.78, 8.22, 33.6], [2.03, 6.45, 33.58], [6.81, 5.6, 32.26], [4.4, 7.34, 32.17], [2.0, 6.48, 30.64], [6.79, 8.19, 30.72], [4.38, 7.49, 29.22], [6.7, 5.62, 29.46]], "largest_force_eV_per_A": 0.054}, "run_times": ["structure search with the learned potential PET-MAD and D3 (192 atoms): 507 s on 16 vCPUs (Intel Xeon).", "r²SCAN+rVV10 potentials and edges of a bulk crystal in our DFT code (12 atoms): 8 s on 16 vCPUs (Intel Xeon).", "HSE06 band edges of a bulk crystal in our DFT code (12 atoms): 6 s on 16 vCPUs (AMD EPYC).", "r²SCAN+rVV10 relaxation of a slab in our DFT code, 5 runs (48 to 192 atoms): 28 to 1,208 s each on 16 vCPUs (AMD EPYC, Intel Xeon).", "r²SCAN+rVV10 single point of a slab in our DFT code, 2 runs (192 atoms): 168 to 227 s each on 60 vCPUs (AMD EPYC, Intel Xeon).", "r²SCAN+rVV10 single point of a slab in our DFT code, 3 runs (48 to 144 atoms): 24 to 200 s each on 16 vCPUs (AMD EPYC)."]}